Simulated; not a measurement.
{"subject": "A substitution in water: the Ge–O bond of Ge(GeH₃)₃–OH, attacked in water by water, with 3 further water molecules", "context": "The cluster is a free molecule that stands for one site of germanium, with no lattice to hold it. The etchant is met in rinses and every aqueous bath. Clusters and etchants are crossed systematically, so this needn't be a workable etch, and one step's rate isn't a film's etch rate.", "cluster_smiles": "[GeH3][Ge:1]([GeH3])([GeH3])[OH:2]", "etchant_smiles": "[OH2:3]", "numbered_atoms": "1 is the centre, 2 leaves it, and 3 or an atom like it attacks. Protons on N, O, S and halogens are free to move, so the names are of the starting forms.", "total_charge": 0, "method": {"search": "A learned potential (OrbMol-v2), with a correction for the solvent that we fitted to DFT, searched at random for the complexes, intermediates and saddles, with protons passing directly or by way of the other molecules. It kept only paths on which the named etchant breaks the named bond, though a water may bind the centre too, and which leave the cluster's other bonds whole. So an attack by another of the molecules, on another bond or on a capping group may be faster. Most of that search ran on a quicker network that we taught to copy the potential, which then refined the lowest. All structures are closed shells, so no path by way of radicals, or of the solid's own electrons and holes, was searched.", "structures_and_vibrations": "B3LYP-D4 in PySCF, in a C-PCM continuum of water with SMD's radii (but at least 2 Å for metals), then converged the lowest candidates, followed each saddle downhill to both its ends by relaxations in short steps, and gave the vibrations, by differences of its forces. Its basis is def2-SVP on H to F, and def2-TZVP on heavier atoms without the main groups' f functions, with diffuse functions on N, chalcogens and halogens. Every structure, vibration and energy here is from DFT or beyond. ", "energies": "Final energies are single points by PySCF, in the def2-TZVPD basis with density fitting, in SMD's continuum of water at 25 °C, with SMD18's radii for Br and I and at least 2 Å for each metal. Elements past Kr have def2's scalar-relativistic core potentials, and there is no other relativity, no spin–orbit coupling and no counterpoise correction. The second continuum is C-PCM, with 1.2 times the van der Waals radii (1.32 Å for H, and at least 2.4 Å for metals) and no surface tensions. The values in a vacuum are on the same structures. There most ions with two or more negative charges don't bind their last electrons, which only the basis holds in.", "charges_and_bond_orders": "Charges, Wiberg's bond orders (both in intrinsic atomic orbitals) and frontier levels are ωB97M-V's in SMD. Atoms are numbered by their lines in that point's own structure, and angles are in degrees.", "free_energies": "A free energy adds to each method's energy the zero-point and thermal terms of a rigid rotor and harmonic oscillator, with Grimme's free-rotor entropy for soft modes, at 1 mol/L. Each state is the lowest arrangement that was found for it, with no symmetry number or entropy of conformers, so values are for one bond. Changes of conformer and of hydrogen bonds, the moves of protons away from an intermediate's centre or within the reactants' and products' complexes, and a metal's uptake of water are all taken to be fast.", "barriers_and_rates": "The barrier is the largest rise in free energy along the path, from the separate reactants, their complex, or any intermediate that is reached before that rise's top. B3LYP-D4, with estimated thermal terms, judges which minima off the path are so reached. But where such a minimum seemed deep enough to raise the barrier, and its way in lay within about 30 kJ/mol of that top, ωB97M-V at 25 °C settles it for all methods. Every method's barrier is along the path that is lowest by ωB97M-V, which needn't be its own lowest. Rates are Eyring's, with no tunnelling or recrossing. The continuum is that of pure water at 25 °C at every temperature, which is a rough stand-in for a hot or concentrated bath, and its own entropy is counted in the energy. Bringing molecules together costs a gas's entropy here, so a barrier from the separate reactants probably grows too fast with temperature, by roughly 15 kJ/mol in 100 K, and these rates give no reliable activation energy."}, "known_errors": "These calculations missed their check against measurements, in every method. On 31 measured rates of molecules in water, ωB97M-V's barriers are 13 kJ/mol (17%) off on average, which is over a hundredfold in rate. It orders 49 of 53 clearly different pairs of molecules' rates rightly, but its differences are about as far off as the measured ones are large. Against 19 etch rates of Si, Ge and their compounds, each taken as one site's barrier, it's 27 kJ/mol (30%) off, and orders only 16 of 21 clear pairs rightly, so it doesn't predict selectivities. Its 22 activation energies are 30 kJ/mol (51%) too low on average. No molecule tested an oxidation, fluoride's attack on Si, or any bond of Si or Ge but Si–O, and nothing tested HfO₂, ZrO₂, a low-k film or any III–V compound but AlN. In our own tests, three new searches in place of the one, with an earlier and less thorough way of following them up, moved 102 barriers by 4 kJ/mol (6%) on average, 13 of them by over 10, and by at most 26. Converging and vibrating the structures again in a triple-zeta basis on every atom moved 21 smaller cases' barriers by 1.2 kJ/mol (1.4%) on average, and by at most 4. The forces leave out the grid's response. Adding it, on a finer grid, moved 34 structures' free energies by 0.3 kJ/mol on average (0.4% of a typical barrier), and by at most 3.", "separate_reactants": {"about": "The zero of every level is the cluster alone at 1 mol/L, and the etchant together with its waters at 13.8 mol/L, which is pure water's 55.3 shared among such clusters, each in the continuum.", "cluster": {"centre": "Ge2", "centre's_charge": 0.46, "centre's_neighbours": [{"atoms": "Ge2–O1", "group": "OH, which leaves", "length_ang": 1.853, "bond_order": 0.73, "charge": -0.89, "hydrogen_bonds_accepted": 0}, {"atoms": "Ge2–Ge3", "group": "GeH₃", "length_ang": 2.44, "bond_order": 0.97, "charge": 0.28, "angle_from_the_leaving_atom": 103}, {"atoms": "Ge2–Ge4", "group": "GeH₃", "length_ang": 2.448, "bond_order": 0.95, "charge": 0.26, "angle_from_the_leaving_atom": 108}, {"atoms": "Ge2–Ge5", "group": "GeH₃", "length_ang": 2.448, "bond_order": 0.95, "charge": 0.26, "angle_from_the_leaving_atom": 108}], "highest_filled_eV": -8.948, "lowest_empty_eV": 0.971}, "etchant_with_its_waters": {"molecules": "4 H₂O", "highest_filled_eV": -11.552}}, "mechanism": "associative: the centre takes a new group, and the bond breaks afterwards", "lowest_path_found": [{"point": "the reactants' complex", "molecules": "Ge₄H₁₀O + 4 H₂O", "free_energy_at_25_C_kJ_per_mol": {"ωB97M-V": 12.5, "PBE0-D3(BJ)": 7.6, "r²SCAN-D4": 9.1, "LC-ωPBE-D3(BJ)": 10.4, "ωB97M-V in C-PCM": 16.8}, "energy_without_thermal_terms_by_ωB97M-V_kJ_per_mol": -36.4, "centre": "Ge2", "centre's_charge": 0.44, "centre's_neighbours": [{"atoms": "Ge2–O5", "group": "OH, which leaves", "length_ang": 1.85, "bond_order": 0.72, "charge": -0.85, "hydrogen_bonds_accepted": 1}, {"atoms": "Ge2–Ge1", "group": "GeH₃", "length_ang": 2.45, "bond_order": 0.95, "charge": 0.25, "angle_from_the_leaving_atom": 108}, {"atoms": "Ge2–Ge3", "group": "GeH₃", "length_ang": 2.445, "bond_order": 0.96, "charge": 0.27, "angle_from_the_leaving_atom": 106}, {"atoms": "Ge2–Ge4", "group": "GeH₃", "length_ang": 2.439, "bond_order": 0.97, "charge": 0.28, "angle_from_the_leaving_atom": 103}]}, {"point": "saddle 1", "what": "Between the two ends of its descents, Ge2–O7 forms, H19 moves from O8 to O5 and H24 moves from O9 to O8.", "unstable_mode_per_cm": "352i", "that_mode_mostly_changes": ["O9–H24", "O8–H24"], "free_energy_at_25_C_kJ_per_mol": {"ωB97M-V": 104.7, "PBE0-D3(BJ)": 104.4, "r²SCAN-D4": 95.2, "LC-ωPBE-D3(BJ)": 105.4, "ωB97M-V in C-PCM": 109.6}, "energy_without_thermal_terms_by_ωB97M-V_kJ_per_mol": 62.3, "note": "By ωB97M-V, with the thermal terms, it lies under a neighbouring minimum, and so is no barrier from that side.", "centre": "Ge2", "centre's_charge": 0.37, "centre's_neighbours": [{"atoms": "Ge2–O5", "group": "OH₂, which leaves", "length_ang": 2.112, "bond_order": 0.4, "charge": -0.72, "hydrogen_bonds_accepted": 0}, {"atoms": "Ge2–Ge1", "group": "GeH₃", "length_ang": 2.452, "bond_order": 0.96, "charge": 0.3, "angle_from_the_leaving_atom": 93}, {"atoms": "Ge2–Ge3", "group": "GeH₃", "length_ang": 2.444, "bond_order": 0.97, "charge": 0.3, "angle_from_the_leaving_atom": 97}, {"atoms": "Ge2–Ge4", "group": "GeH₃", "length_ang": 2.451, "bond_order": 0.96, "charge": 0.32, "angle_from_the_leaving_atom": 90}, {"atoms": "Ge2–O7", "group": "OH₂", "length_ang": 2.383, "bond_order": 0.23, "charge": -0.74, "hydrogen_bonds_accepted": 0, "angle_from_the_leaving_atom": 171}], "other_changing_bonds": [{"atoms": "O5–H19", "length_ang": 1.058, "bond_order": 0.6}, {"atoms": "O8–H19", "length_ang": 1.458, "bond_order": 0.24}, {"atoms": "O8–H24", "length_ang": 1.119, "bond_order": 0.53}, {"atoms": "O9–H24", "length_ang": 1.344, "bond_order": 0.33}]}, {"point": "intermediate 1", "what": "an adduct", "molecules": "Ge₄H₁₃O₂⁺ + OH⁻ + 2 H₂O", "free_energy_at_25_C_kJ_per_mol": {"ωB97M-V": 106.8, "PBE0-D3(BJ)": 107.8, "r²SCAN-D4": 99.6, "LC-ωPBE-D3(BJ)": 108.3, "ωB97M-V in C-PCM": 113.4}, "energy_without_thermal_terms_by_ωB97M-V_kJ_per_mol": 59.3, "centre": "Ge2", "centre's_charge": 0.37, "centre's_neighbours": [{"atoms": "Ge2–O5", "group": "OH₂, which leaves", "length_ang": 2.24, "bond_order": 0.3, "charge": -0.72, "hydrogen_bonds_accepted": 0}, {"atoms": "Ge2–Ge1", "group": "GeH₃", "length_ang": 2.444, "bond_order": 0.97, "charge": 0.3, "angle_from_the_leaving_atom": 93}, {"atoms": "Ge2–Ge3", "group": "GeH₃", "length_ang": 2.447, "bond_order": 0.96, "charge": 0.32, "angle_from_the_leaving_atom": 86}, {"atoms": "Ge2–Ge4", "group": "GeH₃", "length_ang": 2.449, "bond_order": 0.96, "charge": 0.3, "angle_from_the_leaving_atom": 90}, {"atoms": "Ge2–O7", "group": "OH₂", "length_ang": 2.222, "bond_order": 0.32, "charge": -0.72, "hydrogen_bonds_accepted": 0, "angle_from_the_leaving_atom": 171}]}, {"point": "saddle 2", "what": "Between the two ends of its descents, Ge2–O5 breaks, H20 moves from O6 to O9 and H23 moves from O7 to O6.", "unstable_mode_per_cm": "316i", "that_mode_mostly_changes": ["O9–H20", "O6–H20"], "free_energy_at_25_C_kJ_per_mol": {"ωB97M-V": 104.0, "PBE0-D3(BJ)": 103.5, "r²SCAN-D4": 94.4, "LC-ωPBE-D3(BJ)": 104.1, "ωB97M-V in C-PCM": 108.9}, "energy_without_thermal_terms_by_ωB97M-V_kJ_per_mol": 60.0, "note": "By ωB97M-V, with the thermal terms, it lies under a neighbouring minimum, and so is no barrier from that side.", "centre": "Ge2", "centre's_charge": 0.37, "centre's_neighbours": [{"atoms": "Ge2–O5", "group": "OH₂, which leaves", "length_ang": 2.373, "bond_order": 0.23, "charge": -0.74, "hydrogen_bonds_accepted": 0}, {"atoms": "Ge2–Ge1", "group": "GeH₃", "length_ang": 2.444, "bond_order": 0.97, "charge": 0.3, "angle_from_the_leaving_atom": 91}, {"atoms": "Ge2–Ge3", "group": "GeH₃", "length_ang": 2.447, "bond_order": 0.96, "charge": 0.32, "angle_from_the_leaving_atom": 83}, {"atoms": "Ge2–Ge4", "group": "GeH₃", "length_ang": 2.45, "bond_order": 0.96, "charge": 0.3, "angle_from_the_leaving_atom": 88}, {"atoms": "Ge2–O7", "group": "OH₂", "length_ang": 2.118, "bond_order": 0.39, "charge": -0.71, "hydrogen_bonds_accepted": 0, "angle_from_the_leaving_atom": 171}], "other_changing_bonds": [{"atoms": "O6–H20", "length_ang": 1.115, "bond_order": 0.54}, {"atoms": "O6–H23", "length_ang": 1.472, "bond_order": 0.23}, {"atoms": "O7–H23", "length_ang": 1.053, "bond_order": 0.61}, {"atoms": "O9–H20", "length_ang": 1.35, "bond_order": 0.33}]}, {"point": "the products' complex", "molecules": "Ge₄H₁₀O + 4 H₂O", "free_energy_at_25_C_kJ_per_mol": {"ωB97M-V": 14.0, "PBE0-D3(BJ)": 9.1, "r²SCAN-D4": 10.6, "LC-ωPBE-D3(BJ)": 12.0, "ωB97M-V in C-PCM": 18.4}, "energy_without_thermal_terms_by_ωB97M-V_kJ_per_mol": -36.3, "centre": "Ge2", "centre's_charge": 0.44, "centre's_neighbours": [{"atoms": "Ge2–O5", "group": "OH₂, which leaves", "length_ang": 3.716, "bond_order": 0, "charge": -0.79, "hydrogen_bonds_accepted": 1}, {"atoms": "Ge2–Ge1", "group": "GeH₃", "length_ang": 2.445, "bond_order": 0.96, "charge": 0.27}, {"atoms": "Ge2–Ge3", "group": "GeH₃", "length_ang": 2.449, "bond_order": 0.95, "charge": 0.25}, {"atoms": "Ge2–Ge4", "group": "GeH₃", "length_ang": 2.44, "bond_order": 0.97, "charge": 0.28}, {"atoms": "Ge2–O9", "group": "OH", "length_ang": 1.85, "bond_order": 0.72, "charge": -0.85, "hydrogen_bonds_accepted": 1}]}], "barrier": {"at_25_C_kJ_per_mol": {"ωB97M-V": 106.8, "PBE0-D3(BJ)": 107.8, "r²SCAN-D4": 99.6, "LC-ωPBE-D3(BJ)": 108.3, "ωB97M-V in C-PCM": 113.4}, "range_over_the_methods_kJ_per_mol": 13.8, "that_range_as_percent_of_ωB97M-V's_barrier": 13, "by_ωB97M-V_it_runs": "from the separate reactants to intermediate 1", "its_parts_by_ωB97M-V_kJ_per_mol": {"energy_in_a_vacuum": 77.1, "the_continuum": -17.8, "zero_point_energy": 1.0, "thermal_enthalpy": -0.6, "minus_T_times_entropy": 47.0}, "the_same_rise_by_the_structures'_B3LYP-D4_kJ_per_mol": 100.7}, "rates": [{"celsius": 25, "barrier_by_ωB97M-V_kJ_per_mol": 106.8, "log10_of_the_rate_per_second_in_pure_water": {"ωB97M-V": -5.9, "PBE0-D3(BJ)": -6.1, "r²SCAN-D4": -4.7, "LC-ωPBE-D3(BJ)": -6.2, "ωB97M-V in C-PCM": -7.1}}, {"celsius": 80, "barrier_by_ωB97M-V_kJ_per_mol": 115.9, "log10_of_the_rate_per_second_in_pure_water": {"ωB97M-V": -4.3, "PBE0-D3(BJ)": -4.4, "r²SCAN-D4": -3.2, "LC-ωPBE-D3(BJ)": -4.5, "ωB97M-V in C-PCM": -5.2}}, {"celsius": 160, "barrier_by_ωB97M-V_kJ_per_mol": 129.1, "log10_of_the_rate_per_second_in_pure_water": {"ωB97M-V": -2.6, "PBE0-D3(BJ)": -2.7, "r²SCAN-D4": -1.7, "LC-ωPBE-D3(BJ)": -2.8, "ωB97M-V in C-PCM": -3.4}}], "starts_in_the_search": 9577, "series": ["Ge–OH, with H or GeH₃ on the centre, in which what changes is the number of GeH₃ groups on the centre", "Ge(GeH₃)₃–OH with each etchant"], "structures_ang": {"the separate cluster": ["O 1.808 0.984 -0.810", "Ge 0.306 0.133 -0.140", "Ge 0.783 -2.222 -0.567", "Ge 0.159 0.662 2.246", "Ge -1.631 0.958 -1.389", "H 1.740 1.945 -0.694", "H 2.061 -2.662 0.175", "H -0.398 -3.080 -0.070", "H 0.976 -2.472 -2.077", "H 1.419 0.174 2.992", "H 0.029 2.186 2.452", "H -1.077 -0.023 2.864", "H -1.779 2.484 -1.209", "H -2.918 0.277 -0.878", "H -1.479 0.656 -2.895"], "the reactants' complex": ["Ge -1.900 -0.740 -0.336", "Ge 0.471 -1.341 -0.480", "Ge 1.019 -3.197 1.014", "Ge 1.224 -1.604 -2.785", "O 1.464 0.107 0.104", "O 0.695 0.597 2.683", "O -1.198 2.527 2.334", "O -1.413 3.065 -0.337", "O 0.916 2.214 -1.470", "H -2.234 -0.168 1.056", "H -2.282 0.308 -1.403", "H -2.765 -1.998 -0.567", "H 0.249 -4.467 0.599", "H 0.626 -2.835 2.462", "H 2.532 -3.500 0.979", "H 0.448 -2.748 -3.467", "H 2.732 -1.923 -2.840", "H 0.968 -0.297 -3.566", "H 0.228 -0.208 2.954", "H -0.011 1.287 2.588", "H 1.224 0.314 1.043", "H -1.270 2.742 1.368", "H -0.962 3.363 2.763", "H -0.585 2.756 -0.789", "H -2.109 2.484 -0.679", "H 0.780 1.817 -2.344", "H 1.154 1.444 -0.883"], "saddle 1": ["Ge 2.022 0.612 -0.749", "Ge 0.369 -0.719 0.479", "Ge 1.359 -2.740 1.433", "Ge -2.074 -0.644 0.665", "O 0.528 0.469 2.217", "O -1.047 0.343 -2.794", "O -0.079 -1.841 -1.575", "O -0.349 2.650 1.333", "O -1.024 2.243 -0.999", "H 1.693 0.755 -2.242", "H 3.359 -0.153 -0.617", "H 2.193 1.999 -0.105", "H 2.020 -3.571 0.315", "H 2.436 -2.349 2.465", "H 0.290 -3.604 2.132", "H -2.478 -1.944 1.395", "H -2.520 0.556 1.518", "H -2.775 -0.609 -0.700", "H 0.178 1.421 1.915", "H -1.041 1.081 -2.088", "H -1.982 0.210 -3.010", "H -0.436 -1.080 -2.121", "H 0.729 -2.135 -2.025", "H -0.664 2.472 0.275", "H 1.442 0.585 2.526", "H -1.151 2.900 1.814", "H -0.999 3.094 -1.459"], "intermediate 1": ["Ge 1.226 -2.387 2.052", "Ge 0.409 -0.646 0.544", "Ge 2.176 0.653 -0.543", "Ge -2.037 -0.561 0.475", "O 0.425 0.928 2.138", "O -0.633 -0.227 -2.890", "O 0.426 -1.953 -1.253", "O -0.675 2.790 0.674", "O -0.685 2.061 -1.771", "H 2.759 -2.309 2.192", "H 0.844 -3.774 1.499", "H 0.587 -2.207 3.443", "H 3.508 0.067 -0.022", "H 2.139 0.495 -2.071", "H 2.112 2.138 -0.155", "H -2.531 -0.276 1.909", "H -2.619 0.491 -0.479", "H -2.528 -1.960 0.045", "H -0.147 0.704 2.890", "H -0.658 0.713 -2.425", "H -1.552 -0.428 -3.118", "H -0.147 -2.731 -1.158", "H -0.012 -1.357 -1.954", "H -1.603 2.945 0.901", "H -0.023 1.704 1.659", "H -0.679 2.486 -0.328", "H -0.080 2.640 -2.256"], "saddle 2": ["Ge 1.223 -2.425 2.003", "Ge 0.409 -0.700 0.475", "Ge 2.174 0.683 -0.507", "Ge -2.033 -0.518 0.529", "O 0.470 0.929 2.200", "O -0.582 -0.239 -2.902", "O 0.379 -1.899 -1.270", "O -0.724 2.748 0.644", "O -0.680 1.987 -1.848", "H 2.756 -2.347 2.147", "H 0.842 -3.820 1.466", "H 0.582 -2.231 3.391", "H 3.501 0.156 0.085", "H 2.219 0.512 -2.035", "H 2.030 2.166 -0.139", "H -2.468 -0.071 1.938", "H -2.625 0.437 -0.517", "H -2.577 -1.940 0.266", "H -0.114 0.689 2.936", "H -0.628 0.767 -2.424", "H -1.489 -0.457 -3.160", "H -0.197 -2.678 -1.191", "H -0.048 -1.273 -2.001", "H -1.662 2.865 0.855", "H 0.005 1.674 1.716", "H -0.705 2.434 -0.331", "H -0.058 2.552 -2.328"], "the products' complex": ["Ge -0.591 2.395 2.521", "Ge 0.627 0.965 0.956", "Ge 0.138 1.549 -1.372", "Ge 3.023 0.788 1.379", "O 1.384 -2.421 -0.375", "O -2.642 -0.812 0.687", "O -2.641 -1.656 -1.904", "O -0.051 -2.074 -2.666", "O 0.033 -0.762 1.250", "H -2.107 2.311 2.239", "H -0.340 1.950 3.977", "H -0.144 3.863 2.366", "H -1.326 1.220 -1.724", "H 1.061 0.789 -2.349", "H 0.361 3.063 -1.580", "H 3.299 0.359 2.835", "H 3.702 2.149 1.126", "H 3.643 -0.259 0.430", "H 2.265 -2.018 -0.427", "H -2.677 -1.101 -0.261", "H -2.920 0.116 0.679", "H -1.705 -1.829 -2.182", "H -3.100 -2.501 -2.018", "H 0.257 -1.241 -3.054", "H 0.508 -2.193 -1.855", "H 0.881 -1.834 0.254", "H -0.939 -0.816 1.067"]}, "run_times": ["search by a learned potential (OrbMol-v2) plus a model of solvation (27 atoms): 814 s on 32 vCPUs (AMD EPYC).", "convergence of saddles, with the descents to their ends, by B3LYP-D4 in C-PCM water, in PySCF, 2 runs (27 atoms): 843 to 1,210 s each on 16 vCPUs (AMD EPYC).", "relaxation of the lowest candidates by B3LYP-D4 in C-PCM water, in PySCF, 3 runs (27 atoms): 473 to 612 s each on 16 vCPUs (AMD EPYC).", "vibrations by B3LYP-D4 in C-PCM water, in PySCF, 5 runs (27 atoms): 691 to 1,103 s each on 32 vCPUs (AMD EPYC, Intel Xeon).", "search by a learned potential (OrbMol-v2) plus a model of solvation, 2 runs (12 to 15 atoms): 31 to 287 s each on 16 vCPUs (AMD EPYC).", "relaxation of the lowest candidates by B3LYP-D4 in C-PCM water, in PySCF (15 atoms): 80 s on 8 vCPUs (AMD EPYC).", "vibrations by B3LYP-D4 in C-PCM water, in PySCF (15 atoms): 257 s on 16 vCPUs (AMD EPYC).", "relaxation of the lowest candidates by B3LYP-D4 in C-PCM water, in PySCF, 2 runs (3 to 12 atoms): 17 to 133 s each on 4 vCPUs (AMD EPYC).", "vibrations by B3LYP-D4 in C-PCM water, in PySCF, 2 runs (3 to 12 atoms): 7 to 235 s each on 4 vCPUs (AMD EPYC, Intel Xeon).", "search by a learned potential (OrbMol-v2) plus a model of solvation (3 atoms): 10 s on 4 vCPUs (AMD EPYC).", "def2-TZVPD single points in PySCF, in four functionals in SMD water, and in ωB97M-V also in C-PCM and a vacuum, 5 runs (27 atoms): 513 to 731 s each on 8 vCPUs (AMD EPYC, Intel Xeon).", "def2-TZVPD single points in PySCF, in four functionals in SMD water, and in ωB97M-V also in C-PCM and a vacuum, 3 runs (3 to 15 atoms): 18 to 275 s each on 4 vCPUs (AMD EPYC)."]}